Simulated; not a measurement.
{"series": "Wet etching by F⁻ with NH₄⁺, with 3 further water molecules: Si–H, with SiH₃ or GeH₃ on the centre", "what_changes": "the number of GeH₃ groups on the centre", "about": "These values are gathered from the members' own records, and the series may have further members that aren't given here. A pair of members is compared in the methods that have both. The methods disagree on it if two put it in opposite orders, each by more than any stated margin, and it's otherwise too close to tell if one is within that margin. Signs are counted likewise. A percentage is null where the mean size is within the margin. Agreement between methods doesn't show that they're right.", "quantities": [{"quantity": "the free-energy barrier at 25 °C, in kJ/mol, as the largest rise from the separate reactants, their complex or an intermediate", "methods_and_checks": ["Each cluster is a free molecule, whose name gives the bond that breaks after a dash, or as atoms 1 and 2 of its SMILES, and one step's rate isn't a film's etch rate. The functionals' values are def2-TZVPD single points by PySCF 2.15.1, in SMD water unless another continuum is named, on B3LYP-D4's structures, which a learned potential proposed, and with B3LYP-D4's vibrations. Any CCSD(T) is Psi4 1.11's DLPNO, with MP2's correction to the basis limit and ωB97M-V's solvation. The separate reactants are the cluster alone, and the etchant with its waters, each at 1 mol/L but for water, which is pure. Every method's barrier is along the path whose top is the lowest found by ωB97M-V, though it may start from a minimum beside that path, and every method's highest free energy is on that same path, which needn't be the lowest by the other methods. These calculations missed their check against measurements. ωB97M-V's barriers are 13 kJ/mol (17%) off on average for molecules in water, and order 49 of 53 clearly different pairs rightly, but its differences are about as far off as the measured ones are large. Against films' etch rates it's 27 kJ/mol (30%) off for Si, Ge and their compounds, and 44 (54%) too low for metals' oxides. It orders only 24 of 35 clear pairs of films rightly, and wrongly makes nitride faster than silica in dilute HF, and Ge slower than Si in H₂O₂.", "The etchant's parts start together, and the cost of bringing them together from a dilute bath is left out."], "members": [{"member": "Si(SiH₃)₃–H", "note": "Associative. Its zero leaves out the coming together of F⁻ and NH₄⁺ from a dilute bath, whose free energy is −6 kJ/mol by ωB97M-V at 1 mol/L, from three waters round each.", "ωB97M-V": 112.4, "PBE0-D3(BJ)": 106.8, "r²SCAN-D4": 99.6, "LC-ωPBE-D3(BJ)": 119.2, "ωB97M-V in C-PCM": 110.0}, {"member": "Si(GeH₃)₃–H", "note": "Associative. Its zero leaves out the coming together of F⁻ and NH₄⁺ from a dilute bath, whose free energy is −6 kJ/mol by ωB97M-V at 1 mol/L, from three waters round each.", "ωB97M-V": 117.2, "PBE0-D3(BJ)": 111.0, "r²SCAN-D4": 103.2, "LC-ωPBE-D3(BJ)": 123.3, "ωB97M-V in C-PCM": 113.2}], "agreement": {"margin": 4.0, "all methods": {"on_each_member's_sign": {"agree": 2, "disagree": 0}, "on_each_pair's_order": {"agree": 0, "disagree": 0, "too_close_to_tell": 1}}, "PBE0-D3(BJ) against ωB97M-V": {"on_each_member's_sign": {"agree": 2, "disagree": 0}, "on_each_pair's_order": {"agree": 1, "disagree": 0}, "mean_difference": -5.9, "mean_absolute_difference_as_percent_of_the_mean_size": 5.1, "mean_absolute_difference_in_changes_between_members_as_percent_of_their_mean_size": 12.5}, "r²SCAN-D4 against ωB97M-V": {"on_each_member's_sign": {"agree": 2, "disagree": 0}, "on_each_pair's_order": {"agree": 0, "disagree": 0, "too_close_to_tell": 1}, "mean_difference": -13.4, "mean_absolute_difference_as_percent_of_the_mean_size": 11.7, "mean_absolute_difference_in_changes_between_members_as_percent_of_their_mean_size": 25.0}, "LC-ωPBE-D3(BJ) against ωB97M-V": {"on_each_member's_sign": {"agree": 2, "disagree": 0}, "on_each_pair's_order": {"agree": 1, "disagree": 0}, "mean_difference": 6.45, "mean_absolute_difference_as_percent_of_the_mean_size": 5.6, "mean_absolute_difference_in_changes_between_members_as_percent_of_their_mean_size": 14.6}, "ωB97M-V in C-PCM against ωB97M-V": {"on_each_member's_sign": {"agree": 2, "disagree": 0}, "on_each_pair's_order": {"agree": 0, "disagree": 0, "too_close_to_tell": 1}, "mean_difference": -3.2, "mean_absolute_difference_as_percent_of_the_mean_size": 2.8, "mean_absolute_difference_in_changes_between_members_as_percent_of_their_mean_size": 33.3}}}, {"quantity": "the path's highest free energy above the separate reactants at 25 °C, in kJ/mol", "methods_and_checks": ["Each cluster is a free molecule, whose name gives the bond that breaks after a dash, or as atoms 1 and 2 of its SMILES, and one step's rate isn't a film's etch rate. The functionals' values are def2-TZVPD single points by PySCF 2.15.1, in SMD water unless another continuum is named, on B3LYP-D4's structures, which a learned potential proposed, and with B3LYP-D4's vibrations. Any CCSD(T) is Psi4 1.11's DLPNO, with MP2's correction to the basis limit and ωB97M-V's solvation. The separate reactants are the cluster alone, and the etchant with its waters, each at 1 mol/L but for water, which is pure. Every method's barrier is along the path whose top is the lowest found by ωB97M-V, though it may start from a minimum beside that path, and every method's highest free energy is on that same path, which needn't be the lowest by the other methods. These calculations missed their check against measurements. ωB97M-V's barriers are 13 kJ/mol (17%) off on average for molecules in water, and order 49 of 53 clearly different pairs rightly, but its differences are about as far off as the measured ones are large. Against films' etch rates it's 27 kJ/mol (30%) off for Si, Ge and their compounds, and 44 (54%) too low for metals' oxides. It orders only 24 of 35 clear pairs of films rightly, and wrongly makes nitride faster than silica in dilute HF, and Ge slower than Si in H₂O₂.", "The etchant's parts start together, and the cost of bringing them together from a dilute bath is left out."], "members": [{"member": "Si(SiH₃)₃–H", "ωB97M-V": 112.4, "PBE0-D3(BJ)": 106.8, "r²SCAN-D4": 99.6, "LC-ωPBE-D3(BJ)": 119.2, "ωB97M-V in C-PCM": 110.0}, {"member": "Si(GeH₃)₃–H", "ωB97M-V": 117.2, "PBE0-D3(BJ)": 111.0, "r²SCAN-D4": 103.2, "LC-ωPBE-D3(BJ)": 123.3, "ωB97M-V in C-PCM": 113.2}], "agreement": {"margin": 4.0, "all methods": {"on_each_member's_sign": {"agree": 2, "disagree": 0}, "on_each_pair's_order": {"agree": 0, "disagree": 0, "too_close_to_tell": 1}}, "PBE0-D3(BJ) against ωB97M-V": {"on_each_member's_sign": {"agree": 2, "disagree": 0}, "on_each_pair's_order": {"agree": 1, "disagree": 0}, "mean_difference": -5.9, "mean_absolute_difference_as_percent_of_the_mean_size": 5.1, "mean_absolute_difference_in_changes_between_members_as_percent_of_their_mean_size": 12.5}, "r²SCAN-D4 against ωB97M-V": {"on_each_member's_sign": {"agree": 2, "disagree": 0}, "on_each_pair's_order": {"agree": 0, "disagree": 0, "too_close_to_tell": 1}, "mean_difference": -13.4, "mean_absolute_difference_as_percent_of_the_mean_size": 11.7, "mean_absolute_difference_in_changes_between_members_as_percent_of_their_mean_size": 25.0}, "LC-ωPBE-D3(BJ) against ωB97M-V": {"on_each_member's_sign": {"agree": 2, "disagree": 0}, "on_each_pair's_order": {"agree": 1, "disagree": 0}, "mean_difference": 6.45, "mean_absolute_difference_as_percent_of_the_mean_size": 5.6, "mean_absolute_difference_in_changes_between_members_as_percent_of_their_mean_size": 14.6}, "ωB97M-V in C-PCM against ωB97M-V": {"on_each_member's_sign": {"agree": 2, "disagree": 0}, "on_each_pair's_order": {"agree": 0, "disagree": 0, "too_close_to_tell": 1}, "mean_difference": -3.2, "mean_absolute_difference_as_percent_of_the_mean_size": 2.8, "mean_absolute_difference_in_changes_between_members_as_percent_of_their_mean_size": 33.3}}}]}